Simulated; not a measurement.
{"formula": "ZrMnIn5", "space_group": "P4/mmm", "property": "Bader charges", "method": {"name": "r²SCAN, with Bader's analysis of the density", "program": "our DFT code", "known_error": "In our tests on over 100 crystals, our DFT code's and VASP's mean charges of an element differed by 0.01 e in the median, and by about 0.3 e at most, in perchlorates, where our DFT code's match a calculation with all the electrons."}, "notes": ["Sites are numbered by element in the order of the structure's list, and are given only where an element's atoms differ by 0.05 e or more.", "A Bader charge is not an oxidation state: in a salt it's usually smaller, and in an alloy it also counts how the atoms share the space.", "Our own script averages the atoms' charges, and gives any maximum of the density on a bond between two like atoms of a non-metal or metalloid to those atoms.", "Electrons between the atoms, as in an electride, count as an atom's unless the density has a maximum there.", "The remaining notes are on the crystal's structure and ground state.", "r²SCAN can give a metal moments that are too large, or that the real one lacks, and can choose the wrong order."], "structure": {"cell": {"a": 4.526, "c": 7.574}, "sites": [["Zr", "1a", 0, 0, 0], ["Mn", "1b", 0, 0, 0.5], ["In", "1c", 0.5, 0.5, 0], ["In", "4i", 0, 0.5, 0.2947]], "relaxed_in": "r²SCAN", "starting_structure": "a guess, made by putting other elements into a known structure and scaling its cell"}, "values": {"mean_charges_e": {"Zr": 1.19, "Mn": 0.27, "In": -0.29}, "charges_of_unlike_sites_e": {"In1": -0.4, "In2": -0.26}, "mean_basin_volumes_Å3": {"Zr": 18.0, "Mn": 14.4, "In": 24.6}}, "ground_state": {"method": "r²SCAN", "program": "our DFT code", "energy_above_hull_meV_per_atom": 46, "magnetic_order": "antiferromagnetic"}, "run_times": {"this_property": ["Our DFT code, r²SCAN single point with Bader charges (14 atoms, 288 k-points, spin-polarised): 19 s on 16 vCPUs (AMD EPYC)."]}}